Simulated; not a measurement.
{"reaction": "WCl6 + (CH3)3CNH2 → W((CH3)3CNH)Cl5 + HCl", "what": "Protolysis in the gas: the (CH3)3CNH of (CH3)3CNH2 takes the place of Cl on W, and that leaves with its H.", "about": "One reaction of two uncharged molecules in the gas. The first is a precursor for atomic layer or chemical vapour deposition, a fragment of one or the product of its earlier exchanges, and the other a co-reactant, etchant, by-product or radical that it may meet. Such reactions run where doses overlap, and are only analogues of those on a surface. The reaction was listed by rule, so the same pair may react faster in another way, and its molecules may never have been made. Each is taken as a monomer, though some, such as BH3 and many of Al's, dimerise. Formulas show which atoms are joined, and no multiple bonds.", "method": {"program": "PySCF 2.15.1, in Gaussian basis sets with density fitting. Elements beyond Kr have scalar-relativistic core potentials, and lighter ones no relativity.", "search": "The learned potential OrbMol-v2 searched each molecule's shapes, conformers and spins. It sought the path from random guesses with the bonds half made, and by drawing the free molecules together, and followed each saddle down on both sides. Isomers of one complex are taken to interconvert freely.", "structures": "The lowest few forms of each molecule and the lowest path's saddles were relaxed in ωB97X-D3(BJ), in def2-TZVP with def2-SVP on C and H. So were that path's intermediates, and the reactants' complex and the deepest one where the potential binds them by over 34 kJ/mol, in one whole spin. That functional also gave the harmonic vibrations (by finite differences), the dipoles, the Mayer bond orders and the Hirshfeld charges, whose free atoms are spherical, spin-restricted Hartree–Fock ones.", "energies": "Single points on those structures in def2-TZVPD, with no counterpoise correction. ωB97M-V is the main method, and each molecule has the spin that is lowest in it. Open shells are unrestricted, and so is a singlet saddle, pair's complex or molecule with a partly filled d shell, where ωB97X-D3(BJ) finds that lower. Those states were tested for stability only in that functional, from which the others start. The d⁰ molecules of Cr, Ru and Os were tested too, unless a doubt says otherwise, but are taken as open shells only where all four functionals prefer that by 8 kJ/mol or more, since exact exchange favours it. Other singlet molecules are restricted and untested. r²SCAN has no exact exchange, and usually puts barriers too low. Spin–orbit coupling is left out, but for the levels of free O, OH and halogen atoms, which are from separate first-order PBE0 runs in our DFT code.", "thermal_terms": "Ideal gases at 1 bar, of rigid rotors with unscaled harmonic vibrations, each in one conformer. The entropy of modes under about 100 cm⁻¹ is damped by Grimme's formula. All the methods share these terms.", "rates": "Transition-state theory from the free reactants over each saddle, with Eckart's tunnelling. That is in series with their meeting, as hard spheres 5 Å across, and with the products' parting, by detailed balance with such a meeting (or for a single product, with its falling apart at kT/h). They're forward rates, in the limit of high pressure, with any complex in a steady state. An error of 10 kJ/mol changes one eightfold at 300 °C. The shared entropies' error can be tenfold too, and isn't in the spread."}, "known_errors": ["Against measurements on small molecules, ωB97M-V missed three of our five marks. Its reaction enthalpies are off by 7 kJ/mol on average (8%) in 27 cases with no transition metal, which passed, and by 20 (24%) in 14 with one, which missed. Its 16 rates of abstraction are off threefold on average, which passed. Its 12 other rates are off twentyfold, and their changes between like cases by 106%, which missed. The worst are its only two of transition metals: Ti(NMe2)4 with NH3 is ten million times too slow, for no known reason, and Fe(CO)4 with H2, which changes spin, 20,000 times too fast. Its 20 activation energies are off by 7 kJ/mol (42%), which missed. In that order CCSD(T), which lacks that Ti case, is off by 6%, 16%, elevenfold, eightfold and 21%. Four more cases have no calculated rate. Nearly all the rates are of silanes and germanes, and none is of Mo, W, Ru, Rh or Ir, nor of an exchange between centres, a silylation, an addition to an oxo or a transfer of O.", "In 47 random cases with a rate, most of them small, a separate search from other random starts gave one over ten times higher in 1 (2%), by 300,000 times, and over ten times lower in 2.", "DFT refines only the potential's lowest saddle for a stage, unless that fails. "], "molecules": {"WCl6": {"spin": "singlet", "reacting_bonds": ["W–Cl 2.27 Å, order 1.17"], "charges_e": ["W +0.57"], "dipole_D": 0.01, "symmetry_number": 24}, "(CH3)3CNH2": {"spin": "singlet", "reacting_bonds": ["H–N 1.02 Å, order 0.99"], "dipole_D": 1.29, "symmetry_number": 1}, "W((CH3)3CNH)Cl5": {"spin": "singlet", "reacting_bonds": ["W–N 1.92 Å, order 1.40"], "charges_e": ["W +0.59"], "dipole_D": 5.65, "symmetry_number": 1}, "HCl": {"spin": "singlet", "reacting_bonds": ["H–Cl 1.28 Å, order 0.99"], "dipole_D": 1.26, "symmetry_number": 1}}, "reaction_enthalpy_at_298_K_kJ_mol": {"ωB97M-V": -18.8, "PW6B95-D3(BJ)": -9.7, "PBE0-D3(BJ)": -9.1, "r²SCAN-D4": -0.2, "range": "18.6 kJ/mol, 197% of their mean size", "signs": "too near zero to tell"}, "of_which_zero_point_kJ_mol": -11.6, "reaction_entropy_at_298_K_J_mol_K": -10.7, "ωB97M-V_reaction_free_energy_at_1_bar_kJ_mol": {"100 °C": -14.3, "200 °C": -12.7, "300 °C": -11.2, "400 °C": -9.7}, "paths": [{"whole_spin": "singlet", "tries": 200, "path": "The lowest found. A lower one may exist.", "stages": [{"saddle_between": "the reactants' complex and the products' complex, by descents in DFT", "imaginary_mode_cm-1": "169i", "enthalpy_over_the_free_reactants_at_298_K_kJ_mol": {"ωB97M-V": 81.1, "PW6B95-D3(BJ)": 83.9, "PBE0-D3(BJ)": 78.5, "r²SCAN-D4": 82.7, "range": "5.4 kJ/mol, 7% of their mean size", "signs": "agree"}, "of_which_zero_point_kJ_mol": 3.6, "entropy_at_298_K_J_mol_K": -176.2, "parting": ["W–Cl 3.52 Å, order 0.28", "H–N 1.10 Å, order 0.70"], "forming": ["W–N 2.17 Å, order 0.68", "H–Cl 1.78 Å, order 0.40"], "charge_on_the_first_reactants_atoms_e": -0.16, "structure_Å": "W 0.00 0.00 0.00; Cl 1.81 0.89 -0.97; Cl -1.60 0.89 -1.36; Cl -0.59 1.94 1.15; Cl 0.05 -1.62 -1.54; Cl -1.29 -1.29 1.31; Cl 1.73 -2.85 1.12; C 2.47 2.06 2.25; H 1.67 2.42 2.91; H 2.31 2.47 1.25; H 3.43 2.45 2.63; C 2.56 0.53 2.25; C 2.70 0.01 3.68; H 2.76 -1.09 3.69; H 3.61 0.42 4.14; H 1.84 0.31 4.31; C 3.76 0.04 1.43; H 3.68 -1.04 1.23; H 4.67 0.21 2.02; H 3.88 0.57 0.48; N 1.26 -0.10 1.76; H 0.60 0.00 2.53; H 1.47 -1.18 1.69"}], "lowest_complexes_found": [{"what": "a partly reacted form", "enthalpy_over_the_free_reactants_at_298_K_kJ_mol": {"ωB97M-V": 39.2, "PW6B95-D3(BJ)": 30.6, "PBE0-D3(BJ)": 24.2, "r²SCAN-D4": 20.1, "range": "19.1 kJ/mol, 67% of their mean size", "signs": "agree"}, "entropy_at_298_K_J_mol_K": -161.4, "parting": ["W–Cl 3.98 Å, order 0.15", "H–N 1.13 Å, order 0.65"], "forming": ["W–N 2.14 Å, order 0.69", "H–Cl 1.77 Å, order 0.49"], "charge_on_the_first_reactants_atoms_e": -0.15}]}], "rates": {"°C": [100, 200, 300, 400], "log10_rate_constant_cm3_per_molecule_and_s": {"ωB97M-V": [-27.0, -24.5, -22.9, -21.7], "PW6B95-D3(BJ)": [-27.4, -24.8, -23.1, -21.9], "PBE0-D3(BJ)": [-26.7, -24.2, -22.6, -21.5], "r²SCAN-D4": [-27.3, -24.7, -23.0, -21.8], "range": [0.7, 0.6, 0.5, 0.4]}, "ωB97M-V_log10_chance_per_collision": [-17.5, -15.0, -13.4, -12.3], "ωB97M-V_limited_at_300_°C_by": "a saddle", "ωB97M-V_tunnelling_factor_at_the_highest_saddle": [1.0, 1.0, 1.0, 1.0]}, "run_times": ["search over shapes, conformers and spins, with the learned potential OrbMol-v2, 4 runs (2 to 21 atoms): 10 to 122 s each on 4 vCPUs (AMD EPYC).", "ωB97X-D3(BJ) relaxations and vibrations, and single points in four functionals, in PySCF (7 atoms): 543 s on 8 vCPUs (AMD EPYC).", "ωB97X-D3(BJ) relaxations and vibrations, and single points in four functionals, in PySCF, 2 runs (2 to 16 atoms): 8 to 340 s each on 4 vCPUs (AMD EPYC).", "ωB97X-D3(BJ) relaxations and vibrations, and single points in four functionals, in PySCF (21 atoms): 5,332 s on 16 vCPUs (Intel Xeon).", "search for a reaction's path, with the learned potential OrbMol-v2, 2 runs (23 atoms): 1,476 to 1,536 s each on 16 vCPUs (AMD EPYC).", "ωB97X-D3(BJ) saddle search and vibrations, and single points in four functionals, in PySCF, 2 runs (23 atoms): 4,133 to 7,651 s each on 16 vCPUs (AMD EPYC).", "ωB97X-D3(BJ) relaxation of a complex, its vibrations, and single points in four functionals, in PySCF (23 atoms): 7,977 s on 16 vCPUs (AMD EPYC)."]}